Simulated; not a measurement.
{"series": "Pairs of an interstitial Li with a defect on a site of Si in silicon, at the charge -1", "what_changes": "the partner", "about": "These values are gathered from the members' own records, and the series may have further members that aren't given here. A pair of members is compared in the methods that have both. The methods disagree on it if two put it in opposite orders, each by more than any stated margin, and it's otherwise too close to tell if one is within that margin. Signs are counted likewise. A percentage is null where the mean size is within the margin. Agreement between methods doesn't show that they're right.", "quantities": [{"quantity": "the relaxation volume with the Fermi level tied to the valence band's edge, in Å³", "methods_and_checks": ["Plane-wave PAW DFT, from supercells' stresses, with each method on its own lattice. Against measurements, and as a share of their mean size, HSE06 missed the volumes of 12 dopants in Si, Ge, GaAs and diamond by 20% on average, the pressure shifts of 16 levels in Si, Ge, GaAs and InP by 19%, and the traceless dipoles of 6 defects in Si and diamond by 26%, with every clear sign right. Most of those levels' shifts are largely the band's own. No other host was checked, and so no oxide or nitride."], "members": [{"member": "Au on a site of Si", "HSE06": 8.6, "DD-r²SCAN": 8.6, "r²SCAN": 8.6}, {"member": "Pt on a site of Si", "HSE06": 4.6, "DD-r²SCAN": 4.8, "r²SCAN": 4.8}, {"member": "Zn on a site of Si", "HSE06": 7.5, "DD-r²SCAN": 6.8, "r²SCAN": 6.6}], "agreement": {"margin": 0.7, "all methods": {"on_each_member's_sign": {"agree": 3, "disagree": 0}, "on_each_pair's_order": {"agree": 3, "disagree": 0}}, "DD-r²SCAN against HSE06": {"on_each_member's_sign": {"agree": 3, "disagree": 0}, "on_each_pair's_order": {"agree": 3, "disagree": 0}, "mean_difference": -0.167, "mean_absolute_difference_as_percent_of_the_mean_size": 4.3, "mean_absolute_difference_in_changes_between_members_as_percent_of_their_mean_size": 22.5}, "r²SCAN against HSE06": {"on_each_member's_sign": {"agree": 3, "disagree": 0}, "on_each_pair's_order": {"agree": 3, "disagree": 0}, "mean_difference": -0.233, "mean_absolute_difference_as_percent_of_the_mean_size": 5.3, "mean_absolute_difference_in_changes_between_members_as_percent_of_their_mean_size": 27.5}}}]}